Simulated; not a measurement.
{"formula": "Mn4GaSe8", "space_group": "F-43m", "property": "orbital make-up of the electronic states", "method": {"name": "r²SCAN, with Löwdin's projections of the states", "program": "our DFT code", "known_error": "In our tests on 61 crystals, our DFT code and VASP agreed within 0.05 eV on a centre and 1 point on a share nine times in ten, but another choice of orbitals often changes a share by 10 to 60% of itself, and typically moves a centre by 0.1 eV, or by 0.3 for an early metal's d and 0.7 for a metal's p."}, "notes": ["Our DFT code projects the states on free atoms' orbitals, made orthogonal by Löwdin's method, and our own script averages over energy, so counts and shares are approximate.", "A shell's centre is the mean energy of the middle 80% of its filled states, over all its element's atoms, and its marks are the means around their 10% and 90% points. Its count includes its share of the bonds, so a formally empty shell has one too.", "Energies are from the Fermi level, and states are counted down to −12 eV, or −17 for Ga 4s, Ga 4p and Se 4p. A shell may have gaps between its marks, so its centre is a mean and needn't be a level. Weight in a distant band can pull a mark far out, and the centre too.", "Densities of states are of both spins, and are converged to about 5%, except beside narrow peaks and in dips. Those at the Fermi level are averaged over about 0.1 eV, so beside a steep edge they take in its tail.", "The rest of the states lies in shells that aren't named, such as most elements' outer s, or in no orbital, as between the atoms. Most metals' empty p shells aren't projected on, so their neighbours' counts and shares take in part of that weight.", "These states are calculated without spin–orbit coupling, which would split Se 4p.", "The remaining notes are on the crystal's structure and ground state.", "Without a U, r²SCAN can turn an insulating sulfide or selenide with moments into a metal, as r²SCAN did GaV₄S₈ in our tests, though most such metals had no gap in HSE06 either.", "r²SCAN can give a metal moments that are too large, or that the real one lacks, and can choose the wrong order."], "caution": "The crystal's structure or ground state is in some doubt; see the notes after the results.", "structure": {"cell": {"a": 10.479}, "sites": [["Mn", "16e", 0.3834, 0.3834, 0.3834], ["Ga", "4a", 0, 0, 0], ["Se", "16e", 0.134, 0.134, 0.134], ["Se", "16e", 0.622, 0.622, 0.622]], "relaxed_in": "r²SCAN", "starting_structure": "a guess, made by putting other elements into another crystal's structure, and relaxing or resizing it with learned potentials"}, "values": {"filled_shells": {"Mn 3d": {"electrons_per_atom": 5.3, "centre_eV": -3.65, "lower_mark_eV": -4.9, "upper_mark_eV": -1.9}, "Ga 4s": {"electrons_per_atom": 1.1, "centre_eV": -8.12, "lower_mark_eV": -14.2, "upper_mark_eV": -4.1}, "Ga 4p": {"electrons_per_atom": 1.7, "centre_eV": null, "lower_mark_eV": null, "upper_mark_eV": -2.0}, "Se 4p": {"electrons_per_atom": 4.6, "centre_eV": -3.28, "lower_mark_eV": -5.5, "upper_mark_eV": -1.2}}, "states_at_the_fermi_level_per_eV_per_atom": 0.24, "mean_states_per_eV_per_atom_in_ranges_from_the_fermi_level": {"−1.5 to 0 eV": 0.33, "−0.3 to 0 eV": 0.22, "0 to 0.3 eV": 0.32, "0 to 1.5 eV": 0.48}, "shares_at_the_fermi_level_percent": {"Se 4p": 66, "Mn 3d": 27, "Ga 4p": 2, "Ga 4s": 1, "the rest": 4}, "states_at_the_fermi_level_per_eV_per_atom_of_its_element": {"Mn 3d": 0.21, "Ga 4s": 0.033, "Ga 4p": 0.048, "Se 4p": 0.25}}, "ground_state": {"method": "r²SCAN", "program": "our DFT code", "energy_above_hull_meV_per_atom": 24, "magnetic_order": "ferromagnetic"}, "notes_on_the_results": {"notes": ["Part of Ga 4p lies far down, among the s bands, which pull its lower mark down to −13.8 eV, and can pull its centre too, which comes out at −6.75 eV, so neither is given as a value.", "Within 1.5 eV of the Fermi level the density of states, per eV and atom and averaged over about 0.1 eV, is highest (0.85) at the upper end of that range. Within 1.5 eV of the Fermi level it is lowest (0.20) at −0.15 eV.", "The remaining notes are on the crystal's structure and ground state.", "The Mn ions lie on a symmetry axis and, by a rough count from the net moment, may have their d level partly filled, and no run started from a Jahn–Teller distortion that alternates from ion to ion. So r²SCAN could have missed a gap that needs such a distortion, or an order of the orbitals or charges."]}, "run_times": {"this_property": ["Our DFT code, r²SCAN single point with density of states (13 atoms, 6×6×6 k-mesh, 11×11×11 k-mesh for the density of states, spin-polarised): 50 s on 16 vCPUs (AMD EPYC)."]}}